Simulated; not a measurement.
{"formula": "Fr2SiTe4", "space_group": "C2/m", "property": "orbital make-up of the electronic states", "method": {"name": "r²SCAN+rVV10, with Löwdin's projections of the states", "program": "our DFT code", "known_error": "In our tests on 61 crystals, our DFT code and VASP agreed within 0.05 eV on a centre and 1 point on a share nine times in ten, but another choice of orbitals often changes a share by 10 to 60% of itself, and typically moves a centre by 0.1 eV, or by 0.3 for an early metal's d and 0.7 for a metal's p."}, "notes": ["Our DFT code projects the states on free atoms' orbitals, made orthogonal by Löwdin's method, and our own script averages over energy, so counts and shares are approximate.", "A shell's centre is the mean energy of the middle 80% of its filled states, over all its element's atoms, and its marks are the means around their 10% and 90% points. Its count includes its share of the bonds, so a formally empty shell has one too.", "Energies are from the valence-band top, and states are counted down to −17 eV. A shell may have gaps between its marks, so its centre is a mean and needn't be a level. Weight in a distant band can pull a mark far out, and the centre too.", "The shares of the highest filled and the lowest empty state are means over any states that are degenerate with them. Those within 0.3 eV can differ, since a flatter band nearby can outweigh that state.", "The rest of the states lies in shells that aren't named, such as most elements' outer s, or in no orbital, as between the atoms. Most metals' empty p shells aren't projected on, so their neighbours' counts and shares take in part of that weight.", "These states are calculated without spin–orbit coupling, which would split Te 5p.", "The remaining notes are on the crystal's structure and ground state.", "Nearly all the compounds of Fr from which the hull is built are copies of like elements' compounds, so a missing competing phase is likelier than usual.", "The gap in r²SCAN+rVV10 is typically 20 to 30% too narrow, by our tests.", "With spin–orbit coupling a gap in r²SCAN+rVV10 is usually too narrow, so it needn't be nearer the real one than the gap without."], "structure": {"cell": {"a": 16.526, "b": 8.182, "c": 10.827, "beta": 121.91}, "sites": [["Fr", "4i", 0.0929, 0, 0.3582], ["Fr", "4i", 0.3445, 0, 0.2219], ["Si", "4i", 0.3424, 0, 0.8003], ["Te", "4i", 0.1834, 0, 0.7718], ["Te", "4i", 0.3726, 0, 0.6023], ["Te", "8j", 0.094, 0.2496, 0.0363]], "relaxed_in": "r²SCAN+rVV10", "starting_structure": "a guess, made by putting other elements into another crystal's structure, with its cell estimated from like compounds, by learned potentials and a fit to DFT's volumes"}, "values": {"filled_shells": {"Si 3p": {"electrons_per_atom": 2.5, "centre_eV": null, "lower_mark_eV": null, "upper_mark_eV": -2.1}, "Te 5s": {"electrons_per_atom": 1.8, "centre_eV": -10.36, "lower_mark_eV": -12.4, "upper_mark_eV": -6.0}, "Te 5p": {"electrons_per_atom": 4.5, "centre_eV": -1.71, "lower_mark_eV": -4.8, "upper_mark_eV": -0.4}}, "shares_within_0.3_eV_of_the_valence_band_top_percent": {"Te 5p": 95, "Si 3p": 1, "the rest": 3}, "shares_within_0.3_eV_of_the_conduction_band_bottom_percent": {"Te 5p": 72, "Te 5s": 4, "Si 3p": 3, "the rest": 22}, "shares_of_the_highest_filled_state_percent": {"Te 5p": 95, "Si 3p": 1, "the rest": 4}, "shares_of_the_lowest_empty_state_percent": {"Te 5p": 66, "Te 5s": 4, "Si 3p": 2, "the rest": 29}}, "ground_state": {"method": "r²SCAN+rVV10", "program": "our DFT code", "energy_above_hull_meV_per_atom": 0, "magnetic_order": "none"}, "notes_on_the_results": {"notes": ["Part of Si 3p lies far down, among the s bands, which pull its lower mark down to −10.6 eV, and can pull its centre too, which comes out at −4.75 eV, so neither is given as a value."]}, "run_times": {"this_property": ["Our DFT code, r²SCAN+rVV10 single point with density of states (14 atoms, 4×4×4 k-mesh, 9×9×9 k-mesh for the density of states): 2.9 min on 16 vCPUs (Intel Xeon)."]}}